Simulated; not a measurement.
{"formula": "ScMgSi", "space_group": "I4/mmm", "property": "plasma frequency and Fermi velocity", "method": {"name": "r²SCAN", "program": "The DFT code and BoltzTraP2 26.3.1", "known_error": "In our tests on 28 metals, its plasma frequencies missed the measured ones by 13% in the median and were mostly too high, most of all in the magnets Fe and FeSn, at 1.7 and 2.6 times the measured."}, "notes": ["BoltzTraP2 interpolated the bands from 161 irreducible k-points. The sums over the Fermi surface are at 300 K, without spin–orbit coupling. The plasma frequency is Drude's, unscreened. All electrons are taken to have one mean free path λ, which isn't calculated. Correlations that make electrons heavier are left out."], "structure": {"cell": {"a": 3.983, "c": 14.53}, "sites": [["Sc", "4e", 0, 0, 0.1723], ["Mg", "4c", 0, 0.5, 0], ["Si", "4e", 0, 0, 0.3614]], "relaxed_in": "r²SCAN", "starting_structure": "a guess, made by putting other elements into a structure that a learned potential had relaxed, and scaling its cell"}, "values": {"plasma_frequency_eV": 3.07, "rms_fermi_velocity_1e5_m_per_s": 4.6, "resistivity_times_mean_free_path_1e-16_ohm_m2": 25.0, "lowest_plasma_frequency_eV": 1.82, "highest_plasma_frequency_eV": 3.53, "resistivity_times_mean_free_path_along_best_axis_1e-16_ohm_m2": 19.1, "resistivity_times_mean_free_path_along_worst_axis_1e-16_ohm_m2": 64.0}, "ground_state": {"method": "r²SCAN", "program": "dft", "energy_above_hull_meV_per_atom": 61, "magnetic_order": "none"}, "notes_on_the_results": {"notes": ["The plasma frequency is 3.53 eV in the ab plane and 1.82 along c, with a root mean square of 3.07. On their own k-mesh, these sums have 0.33 states per eV and atom at the Fermi level.", "The resistivity times λ is 19.1 × 10⁻¹⁶ Ω m² in the ab plane and 64.0 along c, with a harmonic mean of 25.0."]}, "run_times": {"this_property": ["r²SCAN single point with band energies, 2 runs (6 atoms, 400 k-points): 16 s (bands at 87 k-points) and 19 s (bands at 161 k-points) on 4 vCPUs (Intel Xeon).", "r²SCAN single point with band energies (6 atoms, 400 k-points, bands at 320 k-points): 11 s on 16 vCPUs (Intel Xeon).", "BoltzTraP2, band interpolation and Boltzmann transport, 2 runs (6 atoms, 5 bands): 5 s (161 irreducible k-points) and 6 s (87 irreducible k-points) on 4 vCPUs (AMD EPYC).", "Together these used 6.0 vCPU-minutes."]}}